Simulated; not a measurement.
{"formula": "Zr5In3S", "space_group": "P6_3/mcm", "property": "orbital make-up of the electronic states", "method": {"name": "r²SCAN, with Löwdin's projections of the states", "program": "our DFT code", "known_error": "In our tests on 61 crystals, our DFT code and VASP agreed within 0.05 eV on a centre and 1 point on a share nine times in ten, but another choice of orbitals often changes a share by 10 to 60% of itself, and typically moves a centre by 0.1 eV, or by 0.3 for an early metal's d and 0.7 for a metal's p."}, "notes": ["Our DFT code projects the states on free atoms' orbitals, made orthogonal by Löwdin's method, and our own script averages over energy, so counts and shares are approximate.", "A shell's centre is the mean energy of the middle 80% of its filled states, over all its element's atoms, and its marks are the means around their 10% and 90% points. Its count includes its share of the bonds, so a formally empty shell has one too.", "Energies are from the Fermi level, and states are counted down to −17 eV. A shell may have gaps between its marks, so its centre is a mean and needn't be a level. Weight in a distant band can pull a mark far out, and the centre too.", "Densities of states are of both spins, and are converged to about 5%, except beside narrow peaks and in dips. Those at the Fermi level are averaged over about 0.1 eV, so beside a steep edge they take in its tail.", "The rest of the states lies in shells that aren't named, such as most elements' outer s, or in no orbital, as between the atoms. Most metals' empty p shells aren't projected on, so their neighbours' counts and shares take in part of that weight.", "These states are calculated without spin–orbit coupling, which would split In 5p."], "structure": {"cell": {"a": 8.565, "c": 6.07}, "sites": [["Zr", "4d", "1/3", "2/3", 0], ["Zr", "6g", 0.2468, 0, 0.25], ["In", "6g", 0.6014, 0, 0.25], ["S", "2b", 0, 0, 0]], "relaxed_in": "r²SCAN", "starting_structure": "a guess, made by putting other elements into another crystal's structure, and relaxing or resizing it with learned potentials"}, "values": {"filled_shells": {"Zr 4d": {"electrons_per_atom": 3.0, "centre_eV": -1.82, "lower_mark_eV": -5.8, "upper_mark_eV": -0.3}, "In 5s": {"electrons_per_atom": 1.1, "centre_eV": -5.86, "lower_mark_eV": -7.3, "upper_mark_eV": -3.5}, "In 5p": {"electrons_per_atom": 2.4, "centre_eV": -1.95, "lower_mark_eV": -4.8, "upper_mark_eV": -0.7}, "S 3p": {"electrons_per_atom": 4.4, "centre_eV": -5.72, "lower_mark_eV": -7.3, "upper_mark_eV": -3.4}}, "states_at_the_fermi_level_per_eV_per_atom": 0.57, "mean_states_per_eV_per_atom_in_ranges_from_the_fermi_level": {"−1.5 to 0 eV": 0.86, "−0.3 to 0 eV": 0.5, "0 to 0.3 eV": 0.77, "0 to 1.5 eV": 0.56}, "shares_at_the_fermi_level_percent": {"Zr 4d": 85, "In 5p": 9, "S 3p": 2, "the rest": 4}, "states_at_the_fermi_level_per_eV_per_atom_of_its_element": {"Zr 4d": 0.88, "In 5s": 0.005, "In 5p": 0.16, "S 3p": 0.079}}, "ground_state": {"method": "r²SCAN", "program": "our DFT code", "energy_above_hull_meV_per_atom": 0, "magnetic_order": "none"}, "notes_on_the_results": {"notes": ["Within 1.5 eV of the Fermi level the density of states, per eV and atom and averaged over about 0.1 eV, is highest (1.17) at −0.90 eV. It stays above half of that from −1.88 to −0.23 eV, which reaches beyond those 1.5 eV. Within 1.5 eV of the Fermi level it is lowest (0.39) at +1.30 eV."]}, "run_times": {"this_property": ["Our DFT code, r²SCAN single point with density of states (18 atoms, 150 k-points, 891-point k-mesh for the density of states): 33 s on 16 vCPUs (AMD EPYC)."]}}